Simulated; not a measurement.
{"property": "nucleation of a metal on a surface: a small cluster, flat against heaped", "metal": "Cu", "atoms": 5, "substrate": "hydroxylated α-Al₂O₃(0001), with 15.3 bridging OH per nm²", "series": ["Cu clusters on hydroxylated α-Al₂O₃(0001), with 15.3 bridging OH per nm², by the number of atoms", "Clusters of 5 atoms on hydroxylated α-Al₂O₃(0001), with 15.3 bridging OH per nm², by the metal", "Clusters of 5 Cu atoms, by the substrate"], "slab": "The slab was cut from the bulk crystal, with 4 Al–O₃–Al layers, of which the lowest is held. Each outer Al was replaced by three H. Its back is bare and relaxed. Its cell has 154 atoms.", "method": "Plane-wave PAW DFT, with a dipole correction, a 2×2 k-mesh and 0.03 eV of Gaussian smearing, from which the energies are extrapolated to none. r²SCAN+rVV10 (cutoff 570 eV) chose the structures. PBEsol (510 eV) and rev-vdW-DF2 (510 eV) relaxed those again wherever they give a value, with no wider search. All are on r²SCAN+rVV10's lattice. In the DFT code each final energy had a search for lower electronic states with collinear spins, which doesn't try every magnetic order. There is no spin–orbit, zero-point or thermal term, and no vibrations were calculated. The free atom is in each method's lowest state, which needn't be the real atom's.", "search": "The learned potentials PET-MAD-S v1.6.0 and PET-OMat-S v1.0.0 (with D3) and a third one relaxed 470 random, grown and altered starts, and any that split or came within 4.3 Å of its periodic image was dropped. r²SCAN+rVV10 at 450 eV on a 1×1 k-mesh shifted off Γ began to relax 15 of their low structures, and went on with 4, of which 2 had the full settings. A potential also chose some of the relaxations' steps, but every structure here ends on DFT's own forces (at most 0.06 eV/Å, or 0.08 in the other relaxed methods). In PBEsol the lone adatom is a lower one, at another site or spin than the one that is printed, from a separate search for its diffusion in the same cell. The clusters had no such search, so that is left out of the agreement on the binding's sign.", "definitions": "A cluster is heaped if an atom sits on top of others, or stands over 1.2 Å above one and clearly further from the slab, so an upright one counts. Any other is called flat, and can be tilted, puckered or even three-dimensional. Either may be a saddle. One under which a bond of the slab has parted counts apart, as reacted. Reactions, alloying and defects weren't searched for. But for their difference, the energies are of the lower of flat and heaped, and a positive binding is a gain.", "known_errors": "This method missed our own marks against measurements. In r²SCAN+rVV10, dimers' binding on metals had a median error of 47% (0.09 eV; always guessing the measured median gives 34%), too strong in 6 of 14, with the right sign in 10 of 11 changes over 0.1 eV. Lone atoms' binding, nearly all on metals, had a median error of 26% (0.53 eV; always guessing the measured median gives 15%), too strong in 21 of 26, with the right sign in 48 of 62 changes over 0.1 eV. Whether the flat cluster of six is the lower gave the observed wetting in 50 of 59 pairs, and wrongly said 'wets' in 9 and 'does not wet' in 0, while guessing that metals alone are wetted gets 50. No nitride, silica or passivated face was among these. A search of twice the effort from another seed, on 25 random pairs of this sort, ended over 0.1 eV lower for 8 of 129 structures and as much higher for 1 (by at most 1.2 eV, or 11% of that one's binding against free atoms). It found 6 forms that the first hadn't, and missed 3. With a denser mesh (and a metal one layer thicker) or a wider sheet, the binding per atom of 12 clusters of four against free atoms moved by at most 0.09 eV (2%). Heaped less flat moved by at most 0.11 eV (10% of its mean size), but for one case whose new search missed the lowest heap, by 2.0 eV.", "doubts": ["Some of these results are doubtful; see the notes after them."], "energies_eV": {"binding per atom, against lone adatoms": {"r²SCAN+rVV10": 1.24, "PBEsol": 1.33, "rev-vdW-DF2": 1.2}, "binding of the last atom, against a lone adatom": {"r²SCAN+rVV10": 1.62, "PBEsol": 1.64, "rev-vdW-DF2": 1.35}, "energy per atom over the bulk metal": {"r²SCAN+rVV10": 1.79, "PBEsol": 1.75, "rev-vdW-DF2": 1.55}, "binding per atom, against free atoms": {"r²SCAN+rVV10": 2.35, "PBEsol": 2.32, "rev-vdW-DF2": 2.05}, "binding against two clusters, of 3 and 2 atoms": {"r²SCAN+rVV10": 1.83, "PBEsol": 1.82, "rev-vdW-DF2": 1.37}}, "agreement_on_the_sign": {"binding per atom, against lone adatoms": "all 2 methods agree"}, "forms_not_found": {"flat": "Of the flat structures that r²SCAN+rVV10 followed, 4 became heaped."}, "structures_in_r²SCAN+rVV10": {"surface_cell_ang": [[12.58, 0.0], [-6.29, 10.89]], "heaped": {"shape": "three-dimensional", "raised_atoms": 2, "distances_between_neighbours_ang": [2.24, 2.28, 2.36, 2.37, 2.41, 2.42, 2.44, 2.44], "each_atom's_nearest_in_the_slab_ang": ["O 1.94, H 2.22", "H 2.30", "H 2.41", "H 3.94", "O 2.05, H 2.15"], "heights_over_the_clean_slab's_highest_atom_but_H_ang": [1.93, 3.08, 3.16, 4.16, 1.9], "largest_move_of_a_slab_atom_but_H_ang": 0.11, "bader_charge_e": 0.02, "atoms'_Hirshfeld_moments_muB": [0.1, 0.3, 0.3, 0.1, 0.1], "moment_of_the_cell_muB": 1.0, "highest_filled_and_lowest_empty_level_on_the_mesh_from_the_vacuum_eV": [-4.02, -3.25], "binding_within_the_cluster_lifted_off_and_frozen_eV": 8.86, "binding_of_that_frozen_cluster_to_the_slab_eV": 2.87, "distance_to_its_periodic_image_ang": 9.4, "atoms_from_its_middle_ang": ["Cu -1.04 -0.92 -0.92", "Cu -0.42 1.14 0.24", "Cu 1.03 -0.63 0.31", "Cu -1.18 -0.88 1.32", "Cu 1.62 1.29 -0.95"], "nearest_slab_atoms_ang": ["O -1.24 -1.11 -2.84", "O 2.28 1.92 -2.77", "H -0.22 1.66 -1.99", "H -0.49 -0.49 -3.03", "H 1.70 -0.88 -1.99", "H -2.68 0.69 -1.98", "H 3.04 2.55 -2.76", "H 0.81 3.72 -1.98", "O -0.30 1.52 -2.96", "O 1.52 -0.69 -2.93", "H 0.79 -2.92 -1.98", "H -3.74 -1.30 -1.98", "Al 2.68 0.41 -3.77", "H 4.35 0.10 -1.98", "O -2.96 0.86 -2.88", "Al -0.92 -2.70 -3.76", "H -1.68 -4.06 -2.00"]}}, "lone_adatom": {"binding_against_the_free_atom_eV": {"r²SCAN+rVV10": 1.1, "PBEsol": 0.99, "rev-vdW-DF2": 0.85}, "in_r²SCAN+rVV10": {"each_atom's_nearest_in_the_slab_ang": ["O 1.96"], "heights_over_the_clean_slab's_highest_atom_but_H_ang": [1.93], "largest_move_of_a_slab_atom_but_H_ang": 0.07, "bader_charge_e": -0.03, "atoms'_Hirshfeld_moments_muB": [0.8], "moment_of_the_cell_muB": 1.0, "highest_filled_and_lowest_empty_level_on_the_mesh_from_the_vacuum_eV": [-3.99, -2.45]}}, "free_atom's_unpaired_electrons": {"r²SCAN+rVV10": 1.0, "PBEsol": 1.0, "rev-vdW-DF2": 1.0, "HSE06+D3(BJ)": 1.0}, "bulk_metal_cohesive_energy_eV": {"r²SCAN+rVV10": 4.14, "PBEsol": 4.08, "rev-vdW-DF2": 3.6}, "clean_slab_in_r²SCAN+rVV10": {"band_edges_from_the_vacuum_on_a_3x3_mesh_through_Gamma_eV": [-5.57, -0.57]}, "other_runs": "Those of the lone adatom, the clean slab and the other references are in this pair's record of two atoms, and each smaller cluster's in its own.", "notes_on_the_results": {"doubts": ["The lone adatom is only metastable. A separate search found one that stretches or opens a bond of the surface, and is more strongly bound by 0.23 eV in r²SCAN+rVV10 (17% of its binding)."]}, "run_times": ["relaxations with a learned potential, and not DFT, 4 runs (159 atoms): 2 to 30 s each on one shared H100.", "search for a cluster's structures on the learned potential PET-MAD-S v1.6.0 (159 atoms): 826 s on 8 vCPUs (AMD EPYC).", "search for a cluster's structures on the learned potential PET-OMat-S v1.0.0 (159 atoms): 1,796 s on 8 vCPUs (AMD EPYC).", "r²SCAN+rVV10 points of a first look at a cluster (first steps chosen on PET-MAD-S v1.6.0, corrected to them), in the DFT code, 6 runs (159 atoms): 179 to 293 s each on 8 vCPUs (AMD EPYC, Intel Xeon).", "r²SCAN+rVV10 points of a first look at a cluster (first steps chosen on PET-OMat-S v1.0.0, corrected to them), in the DFT code, 4 runs (159 atoms): 144 to 209 s each on 8 vCPUs (AMD EPYC).", "r²SCAN+rVV10 points of a first look at a cluster, in the DFT code, 5 runs (159 atoms): 124 to 254 s each on 8 vCPUs (AMD EPYC, Intel Xeon).", "r²SCAN+rVV10 points that relax a cluster, in the DFT code, 3 runs (159 atoms): 134 to 229 s each on 8 vCPUs (AMD EPYC).", "r²SCAN+rVV10 points that relax a cluster (first steps chosen on PET-MAD-S v1.6.0, corrected to them), in the DFT code (159 atoms): 68 s on 8 vCPUs (AMD EPYC).", "r²SCAN+rVV10 points that relax a cluster, with the search for lower states, in the DFT code, 2 runs (159 atoms): 484 to 759 s each on 16 vCPUs (AMD EPYC, Intel Xeon).", "PBEsol points that relax a cluster, with the search for lower states, in the DFT code (159 atoms): 638 s on 16 vCPUs (Intel Xeon).", "rev-vdW-DF2 points that relax a cluster, with the search for lower states, in the DFT code (159 atoms): 524 s on 16 vCPUs (Intel Xeon).", "r²SCAN+rVV10 single points of a cluster lifted off its slab, with the search for lower states, in the DFT code (5 atoms): 118 s on 8 vCPUs (AMD EPYC)."]}